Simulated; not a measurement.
{"material": "Pnma LaBO₃(011) on Cm ScAl₃N₄(010) [wurtzite (11-20)]", "family": "junctions of semiconductors and insulators", "design": {"substrate": "ScAl3N4", "film": "LaBO3", "fit": 1}, "method": "One abrupt interface between two stoichiometric slabs in vacuum, at 0 K, with the film strained to the substrate. Indices are on the axes of each space group's standard setting. Each crystal was relaxed beforehand in r²SCAN+rVV10 in VASP. The learned potential PET-MAD ranked its faces and endings, and with D3 chose the arrangement, and but for magnetic metals and some other magnets set the film's thinning and inner displacements and each slab's far face, which DFT holds as they are. r²SCAN+rVV10 in our DFT code (PAW, 480 eV, dipole correction) relaxed up to 6 Å on each side of the interface, and the same atoms of each slab alone, for up to three pairs of endings. The values are those of the pair with the highest work of separation less the cost of its two cuts, which is the potential's less what the bare slabs gain in DFT. Band edges are those of the unstrained bulk crystals in HSE06, plus any spin–orbit shift from r²SCAN in VASP, lined up by the atoms' potentials in each slab's middle, and followed to the interface along any field there.", "check_against_measurements": {"summary": "The valence offsets were compared with published measurements on 103 pairs, whatever face was measured, and the conduction offsets on 40, many of them derived from measured gaps. They were 0.91 and 0.93 eV off (root mean square). Half of the valence offsets were within 0.38 eV, but 19 missed by over 1 eV, and the worst by 3.9 eV. Sorted afterwards, those with a face that is said to be made neutral by a partly filled plane, or with a warning of a field, did no better than predicting no change, and those with a gap of over 6 eV were about 1.2 eV off. The work and the dipole are unchecked. About a fifth of the library was added after this comparison: most of its magnets, ordered alloys and semimetals, every crystal of over 24 atoms, and those with Pr, Nd or a noble gas.", "properties": {"valence offset": {"bar": "missed, with a mean error in a change of 0.92 eV, against a bar of 0.35 and 1.76 for predicting no change", "least_change_taken_as_resolved": "0.95 eV"}, "conduction offset": {"bar": "missed, with a mean error in a change of 0.70 eV, against a bar of 0.35 and 1.42 for predicting no change", "least_change_taken_as_resolved": "0.95 eV"}}}, "known_limit": "Our DFT code often warns that a k-mesh, which is shifted off Γ, lacks the crystal's symmetry. For 107 bulk crystals with that warning, the HSE06 gaps were within 0.1 eV of VASP's. Its effect on the slabs is untested.", "warnings": ["ScAl₃N₄ is a small ordered cell, which stands for a crystal whose mixed atoms are usually disordered. Its gap and band edges may differ from a random one's by a few tenths of an eV.", "Nothing tests how far the two crystals would react in time, or whether this interface could be grown. Other faces, endings or oxygen contents can give very different values."], "substrate": {"formula": "ScAl3N4", "space_group": "Cm", "lattice_lengths_A": [11.554, 3.202, 5.592], "face": "(010)", "cells_in_the_ending": 1, "outer_planes_before_relaxing": "ScAl₃N₄, ScAl₃N₄ at 1.6 Å", "on_the_relaxed_bare_face": "each element's outermost atom lies at a depth of 0.0 Å for Sc, 0.1 Å for N and 0.4 Å for Al", "hse06_gap_eV": 5.04, "r2scan_rvv10_gap_without_spin_orbit_coupling_eV": 4.23, "spin_orbit_coupling_included": false, "bare_ionisation_energy_eV": 6.02, "bare_electron_affinity_eV": 0.98}, "film": {"formula": "LaBO3", "space_group": "Pnma", "lattice_lengths_A": [5.806, 5.108, 8.235], "face": "(011)", "cells_in_the_ending": 1, "outer_planes_before_relaxing": "La₂O₂, O₄ at 0.7 Å, B₄ at 1.5 Å, O₄ at 2.2 Å", "on_the_relaxed_bare_face": "each element's outermost atom lies at a depth of 0.0 Å for O, 0.2 Å for La and 1.3 Å for B", "note": "The lattice lengths are the unstrained crystal's, and the bare levels the strained film's.", "hse06_gap_eV": 6.73, "r2scan_rvv10_gap_without_spin_orbit_coupling_eV": 5.33, "spin_orbit_coupling_included": true, "bare_ionisation_energy_eV": 5.96, "bare_electron_affinity_eV": -0.78}, "fit": "1 cell of LaBO₃(011) on 1 of ScAl₃N₄(010), with [100] along [001], in 56.5 Å² and 196 atoms; the film is strained by +4.3% and −3.7% in the plane and −0.4% along its normal", "values": {"valence_offset_eV": -1.27, "conduction_offset_eV": 0.43, "work_of_separation_J_per_m2": 1.42, "shortest_distance_across_A": 1.85, "interface_dipole_eV": -1.33, "alignment": "straddling (type I), with the lower conduction edge in ScAl₃N₄ and the higher valence edge in ScAl₃N₄"}, "standard_errors": {}, "definitions": {"valence_offset_eV": "The film's valence edge less the substrate's.", "conduction_offset_eV": "The film's conduction edge less the substrate's.", "work_of_separation_J_per_m2": "The energy to part the interface into two relaxed slabs, with the film still strained.", "shortest_distance_across_A": "The shortest distance between an atom of the substrate and one of the film.", "interface_dipole_eV": "How far joining raises the film's levels against the substrate's, from where a common vacuum level puts them."}, "search": ["the learned potential PET-MAD, with D3's dispersion, relaxed 32 placings, and has a work of separation of 1.49 J/m² for this one", "ScAl₃N₄ ends, before relaxing and in one cell of its face, in ScAl₃N₄, ScAl₃N₄ at 1.6 Å", "LaBO₃ ends, before relaxing and in one cell of its face, in La₂O₂, O₄ at 0.7 Å, B₄ at 1.5 Å, O₄ at 2.2 Å", "ScAl₃N₄'s indices are on its ordered cell's axes, and its (010) is the (11-20) face of its parent wurtzite"], "other_endings": [], "bonding": "shortest distance across 1.85 Å (O–Al, the film's atom first); contacts within 1.17 times their covalent radii and 0.7 Å of both atoms' shortest: O–Al 1.8 per nm² at 1.85 Å, O–Sc 5.3 per nm² at 2.27–2.48 Å, La–N 3.5 per nm² at 2.52–2.55 Å, B–Sc 1.8 per nm² at 2.80 Å", "structure": {"cell_A": [[5.592, 0.0, 0.0], [0.0, 10.111, 0.0], [0.0, 0.0, 53.76]], "symbols": "Sc Al Al Al N N N N Sc Al Al Al N N N N Sc Al Al Al N N N N Sc Al Al Al N N N N Sc Al Al Al N N N N Sc Al Al Al N N N N Sc Al Al Al N N N N Sc Al Al Al N N N N Sc Al Al Al N N N N Sc Al Al Al N N N N Sc Al Al Al N N N N Sc Al Al Al N N N N La La O O O O O O B B B B O O O O O O La La La La O O O O O O B B B B O O O O O O La La La La O O O O O O B B B B O O O O O O La La La La O O O O O O B B B B O O O O O O La La La La O O O O O O B B B B O O O O O O La La", "substrate_atoms": 96, "positions_from_the_learned_potential_A": [[2.72, 4.99, 7.03], [4.48, 2.71, 7.6], [3.01, 0.13, 7.48], [4.41, 7.66, 7.51], [4.64, 4.47, 7.31], [2.86, 1.93, 7.39], [4.55, 9.41, 7.11], [2.78, 6.93, 7.39], [0.03, 10.06, 8.7], [1.87, 7.6, 8.84], [5.57, 5.1, 8.8], [1.83, 2.55, 8.85], [2.0, 9.51, 8.84], [0.0, 7.06, 8.86], [1.73, 4.41, 8.72], [0.01, 2.03, 8.9], [2.77, 5.04, 10.38], [4.69, 2.62, 10.49], [2.84, 0.04, 10.45], [4.64, 7.6, 10.47], [4.78, 4.52, 10.44], [2.82, 2.01, 10.45], [4.58, 9.48, 10.38], [2.78, 7.12, 10.47], [0.0, 10.11, 12.03], [1.91, 7.68, 12.03], [0.04, 5.11, 12.03], [1.86, 2.54, 12.03], [2.0, 9.58, 12.03], [0.04, 7.07, 12.03], [1.76, 4.41, 12.03], [0.0, 2.08, 12.03], [2.8, 5.05, 13.63], [4.7, 2.63, 13.63], [2.83, 0.05, 13.63], [4.66, 7.6, 13.63], [4.79, 4.53, 13.63], [2.84, 2.01, 13.63], [4.55, 9.47, 13.63], [2.8, 7.13, 13.63], [0.0, 10.11, 15.24], [1.91, 7.68, 15.24], [0.04, 5.11, 15.24], [1.86, 2.54, 15.24], [2.0, 9.58, 15.24], [0.04, 7.07, 15.24], [1.76, 4.41, 15.24], [0.0, 2.08, 15.24], [2.8, 5.05, 16.84], [4.7, 2.63, 16.84], [2.83, 0.05, 16.84], [4.66, 7.6, 16.84], [4.79, 4.53, 16.84], [2.84, 2.01, 16.84], [4.55, 9.47, 16.84], [2.8, 7.13, 16.84], [0.0, 10.11, 18.44], [1.91, 7.68, 18.44], [0.04, 5.11, 18.44], [1.86, 2.54, 18.44], [2.0, 9.58, 18.44], [0.04, 7.07, 18.44], [1.76, 4.41, 18.44], [0.0, 2.08, 18.44], [2.79, 5.04, 20.06], [4.69, 2.61, 20.01], [2.84, 0.04, 20.03], [4.66, 7.62, 20.02], [4.79, 4.52, 20.04], [2.83, 2.01, 20.01], [4.58, 9.49, 20.09], [2.81, 7.12, 20.0], [5.58, 10.08, 21.78], [1.88, 7.67, 21.53], [0.02, 5.09, 21.66], [1.81, 2.53, 21.55], [1.99, 9.57, 21.61], [0.01, 7.07, 21.61], [1.76, 4.4, 21.68], [5.56, 2.05, 21.6], [2.79, 5.02, 23.34], [4.59, 2.58, 23.15], [2.8, 0.01, 23.26], [4.57, 7.62, 23.18], [4.78, 4.47, 23.27], [2.75, 1.97, 23.17], [4.54, 9.46, 23.45], [2.76, 7.09, 23.13], [5.59, 0.01, 25.25], [1.53, 7.78, 24.31], [0.13, 5.12, 24.83], [1.5, 2.62, 24.39], [1.8, 9.49, 24.66], [5.54, 6.98, 24.67], [1.77, 4.3, 24.89], [5.44, 1.98, 24.68], [1.36, 6.65, 46.49], [1.32, 1.6, 46.49], [0.65, 9.15, 46.73], [2.02, 4.1, 46.73], [3.21, 0.34, 45.92], [5.06, 5.39, 45.92], [3.23, 7.96, 45.91], [5.04, 2.9, 45.91], [3.22, 9.2, 45.31], [5.04, 4.15, 45.32], [2.2, 4.11, 45.4], [0.47, 9.16, 45.4], [2.23, 5.31, 44.68], [0.45, 0.25, 44.68], [2.19, 2.93, 44.64], [0.49, 7.98, 44.64], [4.98, 4.16, 43.92], [3.29, 9.21, 43.92], [4.13, 6.71, 43.85], [4.14, 1.66, 43.85], [1.38, 9.31, 42.44], [1.3, 4.25, 42.44], [0.49, 1.7, 42.33], [2.18, 6.76, 42.33], [3.29, 3.02, 41.71], [4.98, 8.07, 41.71], [3.25, 0.64, 41.65], [5.02, 5.69, 41.64], [3.22, 1.86, 40.99], [5.04, 6.91, 40.99], [2.25, 6.78, 40.96], [0.43, 1.72, 40.96], [2.23, 8.0, 40.3], [0.45, 2.94, 40.3], [2.18, 5.62, 40.23], [0.5, 0.56, 40.23], [5.01, 6.94, 39.62], [3.26, 1.88, 39.62], [4.11, 9.45, 39.53], [4.16, 4.4, 39.53], [1.37, 1.99, 38.09], [1.31, 7.05, 38.09], [0.47, 4.5, 38.01], [2.21, 9.56, 38.01], [3.29, 5.83, 37.39], [4.98, 0.77, 37.39], [3.25, 3.45, 37.32], [5.02, 8.5, 37.32], [3.22, 4.66, 36.66], [5.04, 9.72, 36.67], [2.25, 9.59, 36.63], [0.43, 4.53, 36.63], [2.23, 0.7, 35.98], [0.45, 5.75, 35.98], [2.18, 8.43, 35.91], [0.5, 3.37, 35.91], [5.01, 9.75, 35.29], [3.26, 4.69, 35.29], [4.11, 2.15, 35.21], [4.16, 7.21, 35.21], [1.37, 4.8, 33.77], [1.31, 9.86, 33.77], [0.47, 7.31, 33.68], [2.21, 2.26, 33.68], [3.29, 8.64, 33.06], [4.98, 3.58, 33.07], [3.25, 6.26, 33.0], [5.02, 1.2, 33.0], [3.22, 7.47, 32.34], [5.04, 2.42, 32.34], [2.25, 2.29, 32.31], [0.43, 7.34, 32.31], [2.23, 3.51, 31.66], [0.45, 8.56, 31.66], [2.18, 1.13, 31.59], [0.5, 6.18, 31.58], [4.98, 2.44, 30.97], [3.3, 7.51, 30.97], [4.11, 4.94, 30.88], [4.17, 9.99, 30.88], [1.34, 7.54, 29.44], [1.35, 2.44, 29.46], [0.51, 10.06, 29.36], [2.18, 5.2, 29.52], [3.35, 1.18, 28.7], [5.01, 6.25, 28.5], [3.25, 8.93, 28.61], [5.12, 3.89, 28.59], [3.4, 0.02, 27.95], [5.08, 5.05, 27.86], [2.27, 5.07, 28.14], [0.49, 10.07, 27.98], [2.24, 6.24, 27.42], [0.58, 1.17, 27.32], [2.34, 3.79, 27.68], [0.41, 8.88, 27.3], [4.91, 4.96, 26.47], [3.76, 0.07, 26.63], [4.03, 7.56, 26.67], [4.11, 2.57, 26.74]], "relaxed_positions_A": [[2.72, 4.99, 7.03], [4.48, 2.71, 7.6], [3.01, 0.13, 7.48], [4.41, 7.66, 7.51], [4.64, 4.47, 7.31], [2.86, 1.93, 7.39], [4.55, 9.41, 7.11], [2.78, 6.93, 7.39], [0.03, 10.06, 8.7], [1.87, 7.6, 8.84], [5.57, 5.1, 8.8], [1.83, 2.55, 8.85], [2.0, 9.51, 8.84], [0.0, 7.06, 8.86], [1.73, 4.41, 8.72], [0.01, 2.03, 8.9], [2.77, 5.04, 10.38], [4.69, 2.62, 10.49], [2.84, 0.04, 10.45], [4.64, 7.6, 10.47], [4.78, 4.52, 10.44], [2.82, 2.01, 10.45], [4.58, 9.48, 10.38], [2.78, 7.12, 10.47], [0.0, 10.11, 12.03], [1.91, 7.68, 12.03], [0.04, 5.11, 12.03], [1.86, 2.54, 12.03], [2.0, 9.58, 12.03], [0.04, 7.07, 12.03], [1.76, 4.41, 12.03], [0.0, 2.08, 12.03], [2.8, 5.05, 13.63], [4.7, 2.63, 13.63], [2.83, 0.05, 13.63], [4.66, 7.6, 13.63], [4.79, 4.53, 13.63], [2.84, 2.01, 13.63], [4.55, 9.47, 13.63], [2.8, 7.13, 13.63], [0.0, 10.11, 15.24], [1.91, 7.68, 15.24], [0.04, 5.11, 15.24], [1.86, 2.54, 15.24], [2.0, 9.58, 15.24], [0.04, 7.07, 15.24], [1.76, 4.41, 15.24], [0.0, 2.08, 15.24], [2.8, 5.05, 16.84], [4.7, 2.63, 16.84], [2.83, 0.05, 16.84], [4.66, 7.6, 16.84], [4.79, 4.53, 16.84], [2.84, 2.01, 16.84], [4.55, 9.47, 16.84], [2.8, 7.13, 16.84], [0.0, 10.11, 18.44], [1.91, 7.68, 18.44], [0.04, 5.11, 18.44], [1.86, 2.54, 18.44], [2.0, 9.58, 18.44], [0.04, 7.07, 18.44], [1.76, 4.41, 18.44], [0.0, 2.08, 18.44], [2.79, 5.03, 20.06], [4.69, 2.61, 20.02], [2.84, 0.05, 20.03], [4.65, 7.62, 20.02], [4.79, 4.52, 20.05], [2.83, 2.02, 20.02], [4.59, 9.49, 20.09], [2.81, 7.11, 20.0], [5.58, 10.06, 21.8], [1.88, 7.67, 21.54], [0.02, 5.1, 21.67], [1.81, 2.54, 21.56], [1.99, 9.56, 21.59], [0.01, 7.08, 21.63], [1.75, 4.41, 21.68], [5.55, 2.04, 21.61], [2.79, 5.01, 23.35], [4.59, 2.58, 23.16], [2.79, 0.02, 23.25], [4.56, 7.62, 23.21], [4.78, 4.47, 23.28], [2.74, 1.98, 23.17], [4.51, 9.47, 23.46], [2.74, 7.08, 23.16], [5.55, 0.01, 25.26], [1.52, 7.78, 24.34], [0.13, 5.12, 24.86], [1.49, 2.62, 24.41], [1.75, 9.51, 24.62], [5.54, 6.97, 24.69], [1.77, 4.3, 24.9], [5.43, 1.98, 24.7], [1.39, 6.61, 46.53], [1.36, 1.56, 46.53], [0.69, 9.11, 46.77], [2.06, 4.06, 46.77], [3.25, 0.3, 45.96], [5.1, 5.35, 45.96], [3.26, 7.92, 45.95], [5.08, 2.86, 45.95], [3.26, 9.17, 45.35], [5.08, 4.11, 45.36], [2.24, 4.07, 45.44], [0.51, 9.12, 45.44], [2.26, 5.27, 44.72], [0.49, 0.21, 44.72], [2.23, 2.89, 44.69], [0.53, 7.95, 44.68], [5.02, 4.12, 43.96], [3.33, 9.17, 43.96], [4.17, 6.67, 43.89], [4.18, 1.62, 43.89], [1.42, 9.27, 42.48], [1.34, 4.21, 42.48], [0.53, 1.66, 42.37], [2.22, 6.72, 42.37], [3.33, 2.98, 41.75], [5.02, 8.03, 41.75], [3.28, 0.6, 41.69], [5.06, 5.65, 41.69], [3.26, 1.82, 41.03], [5.08, 6.87, 41.03], [2.29, 6.74, 41.0], [0.47, 1.68, 41.0], [2.27, 7.96, 40.34], [0.49, 2.9, 40.34], [2.22, 5.58, 40.28], [0.53, 0.52, 40.27], [5.04, 6.9, 39.66], [3.3, 1.84, 39.66], [4.15, 9.41, 39.57], [4.2, 4.36, 39.57], [1.4, 1.95, 38.13], [1.35, 7.01, 38.13], [0.5, 4.47, 38.05], [2.25, 9.52, 38.05], [3.33, 5.79, 37.43], [5.02, 0.73, 37.43], [3.28, 3.41, 37.36], [5.06, 8.46, 37.36], [3.26, 4.62, 36.71], [5.08, 9.68, 36.71], [2.29, 9.55, 36.68], [0.47, 4.49, 36.68], [2.26, 0.66, 36.02], [0.49, 5.71, 36.02], [2.22, 8.39, 35.95], [0.53, 3.33, 35.95], [5.04, 9.71, 35.33], [3.3, 4.65, 35.33], [4.15, 2.11, 35.25], [4.2, 7.17, 35.25], [1.4, 4.76, 33.81], [1.35, 9.82, 33.81], [0.5, 7.27, 33.72], [2.25, 2.22, 33.72], [3.33, 8.6, 33.11], [5.02, 3.54, 33.11], [3.28, 6.22, 33.04], [5.06, 1.16, 33.04], [3.26, 7.43, 32.38], [5.08, 2.38, 32.38], [2.29, 2.25, 32.35], [0.47, 7.3, 32.35], [2.27, 3.47, 31.7], [0.49, 8.52, 31.7], [2.22, 1.09, 31.63], [0.53, 6.14, 31.63], [5.02, 2.41, 31.01], [3.33, 7.47, 31.01], [4.15, 4.9, 30.92], [4.2, 9.95, 30.92], [1.39, 7.51, 29.49], [1.38, 2.4, 29.5], [0.54, 10.02, 29.39], [2.22, 5.13, 29.54], [3.36, 1.15, 28.73], [5.06, 6.21, 28.58], [3.29, 8.9, 28.67], [5.12, 3.85, 28.64], [3.42, -0.02, 27.99], [5.11, 5.01, 27.92], [2.29, 5.02, 28.16], [0.53, 10.04, 28.01], [2.28, 6.21, 27.46], [0.58, 1.14, 27.36], [2.33, 3.75, 27.68], [0.46, 8.84, 27.33], [4.94, 4.95, 26.53], [3.76, 0.01, 26.66], [4.1, 7.5, 26.74], [4.12, 2.54, 26.78]], "largest_force_eV_per_A": 0.015}, "run_times": ["structure search with the learned potential PET-MAD and D3 (196 atoms): 636 s on 16 vCPUs (AMD EPYC).", "r²SCAN+rVV10 potentials and edges of a bulk crystal in our DFT code, 2 runs (8 to 20 atoms): 4 to 9 s each on 16 vCPUs (AMD EPYC).", "HSE06 band edges of a bulk crystal in our DFT code, 2 runs (8 to 20 atoms): 8 to 14 s each on 16 vCPUs (AMD EPYC).", "r²SCAN+rVV10 relaxation of a slab in our DFT code, 3 runs (96 to 196 atoms): 75 to 479 s each on 16 vCPUs (AMD EPYC, Intel Xeon).", "r²SCAN+rVV10 single point of a slab in our DFT code, 3 runs (96 to 196 atoms): 20 to 117 s each on 16 vCPUs (AMD EPYC)."]}